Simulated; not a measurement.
{"material": "amorphous As₁₅S₈₅", "family": "chalcogenide glasses", "design": {"Ge": 0, "As": 15, "Sb": 0, "Si": 0, "Ga": 0, "chalcogens": {"S": 100}}, "nominal_atomic_percent": {"As": 15, "S": 85.0}, "method": "One small cell of this glass, which a learned potential quenched from the melt. r²SCAN-D3 in the DFT code relaxed the atoms without spin, in a cell whose volume the potential had set, and HSE06 was run on the result. A gap lies between a cell's highest filled and lowest empty levels at Γ. The gap without tail states leaves about four orbitals per hundred atoms out of each band. The formation energy is from the elements' crystals, with no correction. The quench is many orders of magnitude faster than any real melt's, and the glass has no hydrogen or pores, so a deposited film may be denser or lighter. This composition may crystallise or unmix when it is really melted. In tests r²SCAN-D3 lowered the potential's resting cells by 20 to 75 meV/atom, so the potential's structures are approximate.", "check_against_measurements": "None of these values has been checked against measurements.", "atoms_in_the_cell": {"As": 12, "S": 68}, "shows_crystalline_order": false, "formation_energy_ev_per_atom": 0.011, "r2scan_gap_ev": 2.022, "r2scan_gap_without_tail_states_ev": 2.46, "hse06_gap_ev": 2.766, "hse06_gap_without_tail_states_ev": 3.202, "relaxation": {"converged": true, "steps": 32, "energy_change_ev": -4.242, "largest_force_left_ev_per_angstrom": 0.053}, "structure_from_the_learned_potential": {"cubic_cell_side_angstrom": 13.026, "positions_angstrom": {"As": [[7.671, 11.171, 11.366], [0.767, 5.05, 7.306], [1.92, 12.971, 11.254], [6.115, 3.536, 1.914], [4.953, 7.115, 4.503], [1.004, 12.875, 7.927], [10.757, 3.133, 10.516], [11.862, 5.878, 1.092], [10.539, 12.754, 9.972], [7.079, 6.009, 7.081], [3.247, 3.219, 3.832], [2.264, 0.528, 1.545]], "S": [[1.475, 2.152, 2.916], [4.962, 7.833, 11.003], [6.805, 4.743, 8.94], [0.73, 1.183, 9.748], [6.486, 2.836, 8.222], [4.12, 0.405, 6.944], [7.977, 12.706, 4.676], [8.481, 1.2, 5.937], [1.133, 6.403, 3.599], [1.093, 8.34, 11.362], [7.41, 11.852, 9.196], [10.814, 4.848, 8.959], [3.992, 4.259, 1.964], [0.946, 9.854, 9.938], [4.478, 0.416, 8.922], [8.581, 6.992, 0.888], [7.086, 6.7, 3.767], [2.256, 1.318, 6.703], [4.821, 2.379, 9.403], [8.327, 9.946, 2.388], [6.839, 7.5, 10.249], [13.024, 7.137, 7.863], [9.304, 11.403, 8.596], [5.403, 9.026, 5.706], [6.733, 6.724, 1.712], [0.089, 12.984, 1.17], [12.471, 5.626, 11.942], [5.565, 1.31, 2.141], [2.408, 9.349, 8.611], [12.047, 0.434, 6.967], [6.68, 7.979, 8.263], [12.195, 7.531, 11.298], [9.551, 3.794, 2.309], [11.435, 3.646, 1.495], [1.053, 5.77, 1.638], [9.03, 4.214, 11.565], [0.126, 12.033, 12.388], [6.08, 3.577, 12.658], [2.44, 1.673, 12.621], [1.573, 4.575, 9.392], [3.249, 5.786, 9.181], [3.984, 6.028, 11.088], [12.03, 10.312, 6.032], [5.039, 10.282, 1.09], [9.919, 11.258, 2.511], [11.052, 7.333, 3.874], [11.768, 3.967, 7.405], [8.015, 2.962, 4.965], [5.175, 10.463, 4.281], [6.141, 12.633, 12.238], [12.407, 5.855, 4.486], [9.399, 12.515, 11.923], [9.886, 3.592, 4.358], [7.872, 2.64, 12.257], [10.076, 7.718, 5.64], [3.554, 8.852, 1.133], [4.987, 5.687, 6.257], [10.035, 9.742, 5.789], [4.528, 11.397, 12.457], [8.82, 9.008, 0.591], [1.894, 9.823, 1.829], [9.581, 1.665, 9.257], [9.062, 0.03, 2.931], [1.534, 8.269, 7.092], [4.733, 1.445, 3.992], [3.25, 11.218, 4.465], [12.022, 12.254, 5.311], [2.025, 9.692, 3.892]]}}, "structure_relaxed_by_dft": {"cubic_cell_side_angstrom": 13.026, "positions_angstrom": {"As": [[7.519, 11.04, 11.162], [1.286, 5.173, 8.183], [1.555, 0.264, 11.596], [6.081, 3.024, 1.483], [5.409, 7.107, 4.436], [0.76, 12.648, 8.424], [10.708, 3.113, 10.333], [11.903, 6.041, 0.735], [10.448, 12.624, 9.858], [7.499, 5.932, 6.998], [3.49, 3.59, 3.786], [1.776, 1.068, 1.819]], "S": [[1.45, 2.833, 3.2], [4.993, 7.702, 10.14], [7.295, 4.327, 8.563], [0.571, 1.381, 9.834], [6.658, 2.847, 7.295], [3.978, 12.822, 8.113], [8.055, 0.067, 3.961], [9.296, 0.945, 5.326], [1.263, 7.052, 2.727], [11.945, 9.39, 12.181], [7.232, 11.95, 9.115], [10.774, 4.658, 8.592], [4.185, 4.272, 1.757], [0.012, 10.224, 10.654], [4.254, 1.6, 9.109], [8.39, 7.19, 0.788], [7.127, 5.854, 3.576], [2.364, 0.214, 6.932], [4.626, 2.887, 7.567], [8.922, 9.714, 2.815], [7.046, 7.15, 10.29], [0.164, 7.131, 8.041], [9.089, 11.363, 8.504], [6.413, 9.022, 5.178], [6.775, 6.192, 1.571], [12.575, 0.71, 1.498], [11.594, 6.205, 11.512], [5.038, 1.061, 2.056], [1.677, 8.989, 10.391], [12.111, 0.141, 6.962], [7.831, 7.66, 8.504], [10.62, 8.025, 11.444], [10.025, 3.533, 1.834], [11.801, 3.77, 0.897], [1.143, 6.046, 0.885], [8.979, 4.004, 11.607], [12.941, 12.392, 0.002], [5.893, 3.054, 12.234], [2.031, 2.091, 12.775], [1.444, 4.931, 10.443], [3.458, 4.712, 10.725], [4.123, 6.524, 11.527], [11.769, 9.923, 6.951], [4.341, 9.63, 0.387], [10.236, 11.186, 2.358], [11.143, 7.115, 3.663], [12.436, 3.976, 7.619], [9.215, 3.005, 5.003], [5.683, 10.353, 3.795], [5.928, 12.283, 12.253], [0.004, 6.17, 4.032], [9.368, 12.232, 11.785], [10.773, 3.524, 3.859], [7.722, 2.316, 11.763], [10.311, 7.33, 5.514], [2.386, 9.379, 0.845], [5.29, 6.101, 6.436], [10.018, 9.289, 6.037], [4.396, 11.008, 11.824], [7.96, 9.174, 1.04], [1.697, 10.68, 2.311], [9.601, 1.581, 9.117], [9.032, 12.883, 2.176], [1.649, 8.493, 8.4], [4.843, 1.741, 3.976], [3.997, 11.178, 4.619], [12.484, 11.486, 5.83], [2.383, 9.996, 4.127]]}}, "run_times": ["a learned potential's quench at 0.5 K/ps in LAMMPS, 4 melts to a run, 4 runs (400 atoms): 6,266 to 6,352 s each on 4 vCPUs (AMD EPYC).", "a learned potential's quench of 6 small cells in LAMMPS (80 atoms): 259 s on 4 vCPUs (AMD EPYC).", "r²SCAN-D3 relaxation, 6 runs (80 atoms): 157 to 695 s each on 16 vCPUs (AMD EPYC, Intel Xeon).", "r²SCAN-D3 single point, 6 runs (80 atoms): 7 to 12 s each on 16 vCPUs (AMD EPYC).", "HSE06 single point, 6 runs (80 atoms): 15 to 25 s each on 16 vCPUs (AMD EPYC, Intel Xeon)."]}